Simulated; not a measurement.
{"film": "amorphous In–Zn oxide (In:Zn = 1:1)", "defect": "an added O₂ molecule", "series": "O₂ molecules in amorphous In–Zn oxide (In:Zn = 1:1), from site to site", "method": "Plane-wave PAW DFT in our DFT code, at the one k-point (¼, ¼, ¼) and at the film's own fixed lattice. r²SCAN found the structures, with the middle of a smooth cutoff at 330 eV in the searches and then at 540 eV. HSE06, DD-PBE0 and HISS are single points at those structures, at 510 eV. DD-PBE0 has 1/ε∞ = 0.248 of exact exchange, by the film's calculated ε∞, and HISS is a double range-separated hybrid. An even number of electrons was relaxed without spin, and then tested for a lower magnetic state in r²SCAN, but not in the hybrids. \"HSE06, relaxed\" is no single point, but has each structure converged again in HSE06. At each charge DFT relaxed starting structures about the site. Where a first round of those gave a form of the wanted sort, with an even number of electrons, a learned potential proposed more. The lowest form of that sort was taken, which needn't be the lowest in the cell. Where hops were searched, it then settled, step by step, into any lower minimum that it reaches with its charge kept, either over less than 0.2 eV or, if that minimum is no hop away, by a way no higher than its lowest hop. The film wasn't annealed about it. The two added O stay bonded: as a molecule at 0, a superoxide at −1 and a peroxide at −2. Unlike other even forms, the molecule was relaxed with spin, as a triplet, and has to keep at least 1.4 of its spin of 2 on its own atoms. Two separate added O may lie lower, and so may the charge −4, as two oxide ions. The first starts lay within about 3.5 Å of the chosen O, and were followed wherever they relaxed to. No dispersion correction was added, which would lower a molecule's energy in the film. Its turning and rattling are treated as harmonic vibrations, which is crude in a wide void. A hop moves the defect by over 1.5 Å, or changes which anions are bonded to each other. It keeps its charge all the way, and in r²SCAN has a barrier back of at least 0.15 eV. Ways on which the charge leaves for a band weren't aimed at, and don't count. A hop may only cross the void that it's in, and leaving that can take several times as much, so the lowest doesn't show how mobile it is. It starts beside its cell's widest void, so the barriers to leaving that are probably higher than those between narrower places. Only the triplet's moves to other voids were aimed at, and at most sites only to those in which the molecule has at least 1.6 of its spin. That shuts out narrow voids, and any where it shares its spin with the film's O. A way counts if it keeps 1.4 at every minimum, though it may have less at a saddle. Splitting, or bonding to the film's O as a singlet, may be easier. A hop's barrier is r²SCAN's highest saddle over the start, with no zero-point energy or correction for images. Where it has several, those within 0.1 eV of that one were tested too, and some lower ones, as where its prefactor is large. Its rate adds the waiting time over any of them that lengthens the wait by a quarter or more in some method. An untested one may still be the slowest. A rate is along that one way, and counts no time in any minimum but the start. A hop's end may fall further. A single hop may be undone, so these aren't the activation energies of diffusion. Climbing-image nudged elastic bands (NEBs) ran towards the likeliest neighbouring minima. A saddle was sought at each hump, and any that converged was relaxed down both sides, until saddles, or NEBs with no hump, joined the two ends, or a few rounds had run. The lowest hops found are given, with each sort of end in turn. Rates are from harmonic transition-state theory with quantum modes and no thermal expansion, times Skodje and Truhlar's tunnelling factor for a parabolic barrier. A prefactor is one saddle's rate divided by exp(−barrier/kT), so it includes the zero-point energy, which the barrier leaves out. Every method's rate has r²SCAN's prefactor, in which any other mode within 15 cm⁻¹ of zero counts as 15. The modes are the whole cell's, at the lower cutoff. Structures and charges are r²SCAN's. A way that was still unjoined after a few rounds of NEBs was dropped, unless those put it under every joined hop, in which case more were run. In, Ga and Zn count as bonded to O, F or N within 2.65, 2.35 and 2.5 Å, and to Cl within 0.35 more. Two anions are bonded within 2.1 Å, or 2.3 with Cl. A metal's count of O leaves out an added O₂. Its bond to O is broken or made if it passes that length by 0.15 Å on both sides.", "film's_making": "The film is modelled by 7 cubic, periodic and stoichiometric cells of 162 atoms, with no surface and no hydrogen of their own. A learned potential cooled each from a melt, at 10 K/ps from 1,900 to 700 K, at no pressure. 5 more of this film's cells were dropped for beginning to crystallise. r²SCAN relaxed the cells to zero pressure, though a cube keeps a shear stress of about 1 GPa, and aged them: it put a vacancy (neutral, and +2) or a proton at each O, or a hydride beside each metal atom, relaxed, undid that and relaxed again, and kept any form that was over 0.04 eV lower with no O–O or metal–metal bond. A wider search can still find lower ones. A sputtered or ALD film isn't made so, and its structure may differ.", "known_errors": "At 14 sites of seven such defects in two compositions, r²SCAN's search was repeated with about twice the starts and paths. Two, of F and Cl in an O's place, found lower starts and hadn't ended. Of the others' 14 lowest barriers, eight stayed within 0.05 eV, and six fell, by 3 to 23%, so a lower hop is often missed. Converged again in cells four times as large, in r²SCAN at the lower cutoff, 13 barriers moved by 0.06 eV (root mean square; 4% of their mean), and one of them by about 20%. Another, which moves 26 atoms, didn't converge there. At the same structures, 94 r²SCAN barriers, none of them O₂'s, differed in VASP by 0.05 eV (root mean square; 4% of their mean), and the oxide ion's by 9%. Against the RPA at the same structures, 131 barriers of F, Cl, N₂ and the oxide ion differed by 8% in r²SCAN, 4% in HSE06, 5% in DD-PBE0 and 14% in HISS (root mean squares, over their mean of 1.3 eV). These defects' prefactors weren't tested, and nor was the harmonic approximation.", "lab_check": "We know of no measured barrier or rate that is surely this defect's, so these values are unchecked.", "cell": {"atoms": "In36 Zn36 O90", "side_Å": 12.82, "film's_density_g/cm³": 6.32}, "site": "cell 1, site 152, an O that was chosen beside its cell's widest void", "charges": [{"charge": "0", "start": {"it_is": "a triplet O₂ molecule", "bonds": ["O–O at 1.221 Å"], "its_anions": [{"atom": "O", "its_metals_(and_how_many_O_each_has)": "In at 2.39 Å (5 O)", "Bader_charge_e": -0.16, "spin": 0.78}, {"atom": "O", "its_metals_(and_how_many_O_each_has)": "In at 2.64 Å (5 O)", "Bader_charge_e": -0.08, "spin": 0.88}]}, "other_charges'_lowest_forms,_with_electrons_at_the_conduction_edge": {"−1": {"away_Å": 0.1, "over_this_start,_with_that_move_but_no_barrier_eV": {"r²SCAN": -0.43, "HSE06": -0.62, "DD-PBE0": -0.93, "HISS": -1.06, "HSE06, relaxed": -0.64}}, "−2": {"away_Å": 1.1, "over_this_start,_with_that_move_but_no_barrier_eV": {"r²SCAN": -0.57, "HSE06": -1.01, "DD-PBE0": -1.61, "HISS": -1.9, "HSE06, relaxed": -1.05}}}, "search": "12 relaxations at neighbouring places, 4 NEBs and 3 saddles, some of which may be the same", "hops": "None is given.", "notes": ["r²SCAN's search found a way at about 0.16 eV on which its charge or spin doesn't stay in place, and which isn't counted.", "In r²SCAN, HSE06, DD-PBE0, HISS and relaxed HSE06, another charge's lowest form lies under this one, so it may sooner change its charge in a film that has free electrons. Doing so in place may take more."]}], "note_on_the_runs": "A run of rough relaxations has up to four, with the time of all and the steps of the longest.", "run_times": ["rough r²SCAN relaxations of a search, in our DFT code, 3 runs (164 atoms): 1,070 to 1,929 s each on 8 vCPUs (AMD EPYC, Intel Xeon).", "rough r²SCAN bands, with their saddles and descents, in our DFT code, 4 runs (164 atoms): 1,845 to 5,178 s each on 8 vCPUs (Intel Xeon).", "r²SCAN saddle search and single point, in our DFT code (164 atoms): 463 s on 16 vCPUs (AMD EPYC).", "single points in HSE06, DD-PBE0, HISS, with the search for lower states, in our DFT code, 2 runs (164 atoms): 4,666 to 8,136 s each on 32 vCPUs (AMD EPYC, Intel Xeon).", "HSE06 saddle search and single point, in our DFT code (164 atoms): 3,254 s on 32 vCPUs (AMD EPYC).", "r²SCAN relaxation and single point, in our DFT code (164 atoms): 336 s on 16 vCPUs (AMD EPYC).", "HSE06 relaxation and single point, in our DFT code (164 atoms): 1,529 s on 32 vCPUs (AMD EPYC).", "the whole cell's rough r²SCAN force constants, by finite differences, in our DFT code, 2 runs (164 atoms): 306 to 327 s each on one H100."]}